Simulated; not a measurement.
{"formula": "AgGaSiSe4", "space_group": "I-4", "property": "effective masses", "method": {"name": "r²SCAN+rVV10 without spin–orbit coupling or phonons, as the bare bands' conductivity masses, averaged over each edge's carriers at 300 K", "program": "The DFT code and BoltzTraP2 26.3.1", "known_error": "In our tests against HSE06 with spin–orbit coupling, r²SCAN's mean masses were 8% off for the electrons of 12 semiconductors and 13% off for the holes of nine, which were mostly too light."}, "notes": ["A carrier's mass is the harmonic mean over directions.", "The distance to the next band is the least at one k-point, among the states within 0.1 eV of the edge.", "Coordinates of k are in the reciprocal axes of the conventional cell.", "The remaining notes are on the crystal's structure and ground state.", "r²SCAN+rVV10 puts Cu's and Ag's filled d levels too high, so such a compound's gap is typically 0.6 to 1.1 eV too narrow, and can close."], "values": {"electron_mass_mₑ": 0.24, "electron_masses_by_direction_mₑ": {"in the ab plane": 0.21, "along c": 0.31}, "electron_density_of_states_mass_mₑ": 0.23, "effective_density_of_conduction_states_at_300_K_per_cm3": 2.7e+18, "conduction_bottom_at": "Γ", "distance_to_the_next_conduction_band_eV": 0.63, "hole_mass_mₑ": 1.1, "hole_masses_by_direction_mₑ": {"in the ab plane": 0.91, "along c": 1.7}, "hole_density_of_states_mass_mₑ": 2.7, "effective_density_of_valence_states_at_300_K_per_cm3": 1.1e+20, "valence_top_at": "near k = (0.05, 0.63, 0)", "distance_to_the_next_valence_band_eV": 0.63}, "structure": {"cell": {"a": 5.749, "c": 10.253}, "sites": [["Ag", "2a", 0, 0, 0], ["Ga", "2c", 0, 0.5, 0.25], ["Si", "2b", 0, 0, 0.5], ["Se", "8g", 0.2146, 0.2336, 0.6346]], "relaxed_in": "r²SCAN+rVV10", "starting_structure": "a guess, made by putting other elements into a structure that a learned potential had relaxed, and scaling its cell"}, "ground_state": {"method": "r²SCAN+rVV10", "program": "dft", "energy_above_hull_meV_per_atom": 0, "magnetic_order": "none"}, "run_times": {"this_property": ["r²SCAN+rVV10 single point with band energies, 2 runs (7 atoms, 4×4×4 k-mesh): 17 s (bands at 48 k-points) and 19 s (bands at 78 k-points) on 4 vCPUs (AMD EPYC).", "r²SCAN+rVV10 single point with band energies, 4 runs (7 atoms, 4×4×4 k-mesh): from 12 s (bands at 320 k-points) to 17 s (bands at 279 k-points) on 16 vCPUs (AMD EPYC), summing to 55 s.", "BoltzTraP2, band interpolation and Boltzmann transport (7 atoms, 4 bands, 623 irreducible k-points): 21 s on 4 vCPUs (Intel Xeon).", "Together these used 18 vCPU-minutes."]}}